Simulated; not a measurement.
{"property": "segregation of a dopant, solute or vacancy to a planar fault", "host": "TiSi2", "host_structure": "C54", "fault": "stacking fault on (0 0 1), with a shift of 1/4[1 1 0]", "guest": "N on a site of Si", "series": ["Guests on sites of Si at the stacking fault on (0 0 1), with a shift of 1/4[1 1 0] in C54 TiSi2"], "definition": "A segregation energy is that of the cell with the guest at a site, less that with it at the reference, 11.8 Å from the fault's middle. A negative one means that the fault binds the guest.", "method": "r²SCAN, with plane waves and PAW, in a fixed periodic cell of 108 sites, in which the faults lie 26 Å apart and the guest 8.2 Å from its images. The learned potential PET-MAD, which knows no charge, relaxed 15 starts, with the guest or its neighbours pushed off each site. r²SCAN relaxed every atom, from each ideal site and from a form off it, keeping each start's symmetry. The plane waves faded out smoothly about a cutoff of 510 eV, with Gaussian smearing of 0.2 eV, and energies are taken to zero width. It was relaxed on 3×3×1 k-points, and its energy is on 9×9×2. The DFT code's search for lower electronic states ran on each final structure, on the coarser mesh, and included magnetic ones. PBEsol and RPBE repeated the main sites as single points on r²SCAN's structures, at 480 and 480 eV. The structures were scaled by 0.996 for PBEsol and 1.011 for RPBE, which brings the pure host to that functional's own volume. There is no spin–orbit coupling, and no vibration or temperature. Neighbours are listed out to 3.07 Å, or to 1.22 times the nearest one's distance if that is more.", "known_errors": "These segregation energies haven't been checked against measurements. Wider or longer cells, or denser k-meshes, moved the energies of ten substitutional solutes in nonmagnetic elemental metals by 0.005 eV (5%) on average, and at most by 0.02. Larger cells weren't tried in compounds. A search with three times the starts and no symmetry changed one of 13 cases drawn at random, none of them an interstitial, by over 0.01 eV. That was Ni in TiN, by 0.06, which can leave its site in several directions. A metal's expansion is an estimate, corrected by the finer mesh's stress and a guessed stiffness, and can differ by 0.05 Å from its relaxed structure's.", "doubts": ["Some of these results are doubtful; see the notes after them."], "segregation_energy_on_the_site_nearest_the_fault's_middle_eV": {"r2SCAN": -0.166, "PBEsol": -0.201, "RPBE": -0.173}, "sites": [{"height_ang": 1.06, "segregation_energy_eV": {"r2SCAN": -0.166, "PBEsol": -0.201, "RPBE": -0.173}, "r2SCAN": {"without_the_guest": {"neighbours_ang": "1 Si at 2.511, 1 Si at 2.549, 1 Ti at 2.569, 1 Ti at 2.574, 1 Si at 2.658, 1 Ti at 2.710, 1 Ti at 2.740, 1 Si at 2.751, 1 Ti at 2.804, 1 Si at 2.846", "bader_charge_e": -0.62}, "neighbours_ang": "1 Si at 1.903, 1 Ti at 2.014, 1 Ti at 2.590, 1 Ti at 2.714, 1 Ti at 2.790, 1 Si at 2.823, 1 Si at 2.859, 1 Si at 2.919, 1 Ti at 2.938, 1 Si at 2.952", "move_off_the_site_ang": 0.6, "bader_charge_e": -1.62, "segregation_on_the_coarser_mesh_eV": -0.186}}, {"height_ang": 3.21, "segregation_energy_eV": {"r2SCAN": -0.152, "PBEsol": -0.209, "RPBE": -0.161}, "r2SCAN": {"without_the_guest": {"neighbours_ang": "1 Si at 2.511, 1 Si at 2.539, 1 Ti at 2.551, 1 Ti at 2.558, 1 Si at 2.679, 1 Ti at 2.720, 1 Si at 2.749, 1 Ti at 2.759, 1 Ti at 2.775, 1 Si at 2.826", "bader_charge_e": -0.63}, "neighbours_ang": "1 Si at 1.919, 1 Ti at 2.040, 2 Ti at 2.595, 1 Si at 2.736, 1 Ti at 2.788, 1 Ti at 2.896, 1 Si at 2.921, 1 Si at 2.948, 1 Si at 2.994", "move_off_the_site_ang": 0.57, "bader_charge_e": -1.62, "segregation_on_the_coarser_mesh_eV": -0.176}}, {"height_ang": 5.35, "segregation_energy_eV": {"r2SCAN": -0.133}, "r2SCAN": {"without_the_guest": {"neighbours_ang": "1 Si at 2.518, 1 Si at 2.539, 1 Ti at 2.554, 1 Ti at 2.562, 1 Si at 2.656, 1 Ti at 2.727, 1 Ti at 2.740, 1 Si at 2.786, 1 Ti at 2.786, 1 Si at 2.812", "bader_charge_e": -0.62}, "neighbours_ang": "1 Si at 1.917, 1 Ti at 2.016, 1 Ti at 2.611, 1 Ti at 2.632, 1 Si at 2.790, 1 Ti at 2.830, 1 Ti at 2.867, 1 Si at 2.876, 1 Si at 2.881, 1 Si at 2.996, 1 Si at 3.068", "move_off_the_site_ang": 0.59, "bader_charge_e": -1.61, "segregation_on_the_coarser_mesh_eV": -0.152}}, {"height_ang": 9.62, "segregation_energy_eV": {"r2SCAN": -0.061}, "r2SCAN": {"without_the_guest": {"neighbours_ang": "2 Si at 2.521, 2 Ti at 2.546, 1 Si at 2.677, 2 Ti at 2.739, 1 Ti at 2.775, 2 Si at 2.787", "bader_charge_e": -0.62}, "neighbours_ang": "1 Si at 1.926, 1 Ti at 2.012, 1 Ti at 2.611, 1 Ti at 2.635, 1 Si at 2.767, 1 Ti at 2.775, 1 Si at 2.867, 1 Ti at 2.892, 1 Si at 2.908, 1 Si at 3.018, 1 Si at 3.043", "move_off_the_site_ang": 0.57, "bader_charge_e": -1.6, "segregation_on_the_coarser_mesh_eV": -0.095}}, {"height_ang": 11.75, "role": "the reference", "stands_at_eV": 0.0, "r2SCAN": {"without_the_guest": {"neighbours_ang": "2 Si at 2.521, 2 Ti at 2.546, 1 Si at 2.675, 2 Ti at 2.738, 1 Ti at 2.777, 2 Si at 2.789", "bader_charge_e": -0.62}, "neighbours_ang": "1 Si at 1.934, 1 Si at 1.946, 1 Ti at 2.306, 1 Ti at 2.437, 1 Ti at 2.738, 1 Ti at 2.773, 2 Si at 2.928, 1 Si at 3.033", "move_off_the_site_ang": 0.61, "bader_charge_e": -1.84}}], "clean_fault_r2SCAN": {"energy_mJ_per_m2": 186, "expansion_along_the_normal_ang": 0.08, "volume_for_each_site_ang3": 14.01}, "perfect_crystal_r2SCAN": {"space_group": "Fddd (70)", "unstrained_cell_to_which_the_indices_refer": {"a_ang": 8.228, "b_ang": 4.778, "c_ang": 8.523, "alpha": 90.0, "beta": 90.0, "gamma": 90.0}, "bulk_modulus_at_fixed_shape_and_sites_GPa": 151}, "structures_r2SCAN": {"about": "The atoms are those nearest the guest, in Å from it, with z along the fault's normal.", "cell_ang": [[7.115, 4.132, 0.0], [-7.157, 4.132, 0.0], [-1.179, -2.066, 25.653]], "at_a_height_of_1.06_ang": ["N 0.000 0.000 0.000", "Si -1.000 0.584 1.510", "Ti 1.244 -0.707 1.418", "Ti -2.181 1.276 -0.566", "Ti 0.122 -2.657 -0.540", "Ti 2.409 1.284 -0.575", "Si -2.310 -1.520 -0.574", "Si 0.119 2.793 -0.596", "Si 1.276 2.101 1.575", "Ti -1.022 -0.671 -2.672", "Si -1.184 -2.172 1.610", "Si 2.631 -1.532 -0.607", "Si 1.387 0.635 -2.848", "Si -1.063 2.102 -2.733", "Si 1.309 -1.986 -2.721", "Ti -3.453 -0.730 1.557", "Ti -1.095 3.383 1.547", "Ti -1.055 -0.734 3.707", "Si 1.347 0.661 3.659", "Si 3.700 0.635 1.542", "Si -3.460 1.999 1.548", "Si -1.103 2.001 3.698", "Si -3.414 0.621 -2.729", "Si 1.289 -2.107 3.684", "Ti 1.313 3.404 -2.759"], "at_the_reference": ["N 0.000 0.000 0.000", "Si -0.313 0.850 1.709", "Si 1.769 0.742 -0.328", "Ti -0.334 2.253 -0.362", "Ti -0.217 -1.749 1.684", "Ti -1.370 0.225 -2.360", "Ti 2.046 -1.839 -0.350", "Si -2.760 0.915 -0.332", "Si 2.249 -0.434 1.823", "Si 0.940 -1.245 -2.601", "Si 0.987 1.686 -2.505", "Si -2.606 -0.441 1.801", "Ti -2.615 -1.815 -0.340", "Si -0.302 -3.275 -0.352", "Ti 2.109 2.283 1.779", "Si -1.395 -2.484 -2.459", "Ti -2.633 2.291 1.791", "Ti 0.919 0.223 3.889", "Ti 3.250 0.227 -2.449", "Si -0.248 3.671 1.766", "Si -1.516 2.982 -2.470", "Si -1.461 -1.181 3.893", "Si -1.438 1.624 3.935", "Si 4.479 -0.420 -0.338"]}, "notes_on_the_results": {"doubts": ["The two farthest sites differ by 0.061 eV, or 37% of the largest energy near the fault, so the reference is that uncertain.", "The guest lies 0.61 Å off its site at the reference, and not every direction was tried at each site. "]}, "run_times": ["r²SCAN relaxation of the perfect crystal, in the DFT code (6 atoms): 77 s on 8 vCPUs (AMD EPYC).", "a search of a boundary's structures on the learned potential PET-MAD (36 atoms): 45 s on 16 vCPUs (AMD EPYC).", "r²SCAN relaxation of a fault, with single points of it and of the perfect crystal, in the DFT code (36 atoms): 435 s on 16 vCPUs (AMD EPYC).", "a search of a guest's sites and forms on the learned potential PET-MAD (108 atoms): 46 s on 16 vCPUs (AMD EPYC).", "r²SCAN runs of the wide cell without a guest, in the DFT code, 2 runs (108 atoms): 139 to 273 s each on 16 vCPUs (AMD EPYC).", "r²SCAN relaxation and single point of a guest at one site, in the DFT code, 10 runs (108 atoms): 610 to 3,205 s each on 16 vCPUs (AMD EPYC, Intel Xeon).", "PBEsol search for the perfect crystal's volume, in the DFT code (6 atoms): 32 s on 8 vCPUs (AMD EPYC).", "PBEsol single points on r²SCAN's structures, in the DFT code, 3 runs (108 atoms): 555 to 1,332 s each on 16 vCPUs (Intel Xeon, Intel Xeon Platinum 8259CL).", "RPBE search for the perfect crystal's volume, in the DFT code (6 atoms): 28 s on 8 vCPUs (AMD EPYC).", "RPBE single points on r²SCAN's structures, in the DFT code, 3 runs (108 atoms): 368 to 1,009 s each on 16 vCPUs (AMD EPYC, Intel Xeon)."]}